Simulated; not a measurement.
{"series": "Ordered monolayers: R = 11-hydroxyundecyl; bare wurtzite ZnO(10-10); 3.98 molecules per nm²", "what_changes": "the head", "about": "These values are gathered from the members' own records, and the series may have further members that aren't given here. A pair of members is compared in the methods that have both. The methods disagree on it if two put it in opposite orders, each by more than any stated margin, and it's otherwise too close to tell if one is within that margin. Signs are counted likewise. A percentage is null where the mean size is within the margin. Agreement between methods doesn't show that they're right.", "quantities": [{"quantity": "the energy of the equation, per molecule, in eV", "methods_and_checks": ["Plane-wave PAW DFT in VASP 6.6.1, at 0 K with no vibrations. rev-vdW-DF2 relaxed the structures, and r²SCAN+rVV10, optB88-vdW and BEEF-vdW are single points on those. These calculations missed our marks against measured monolayers, as their changes of work function are off by 69 to 87%, mostly too negative, and their energies are unchecked. A second, harder search of 55 random layers found a packing over 0.1 eV lower for 3 of them, by up to 0.3 eV (16%). It moved their changes of work function, which depend strongly on the packing, by about 0.14 eV (12%) on average, and by up to 1.6 eV."], "members": [{"member": "R–COOH → RCOO* + H*", "rev-vdW-DF2": -2.91, "r²SCAN+rVV10": -3.19, "optB88-vdW": -3.46, "BEEF-vdW": -2.46}, {"member": "R–PO(OH)₂ → RPO₃H* + H*", "note": "A proton has passed between the cell's heads, which hold 0 and 2 acidic H, so the equation gives only their average form.", "rev-vdW-DF2": -3.79, "r²SCAN+rVV10": -4.05, "optB88-vdW": -4.32, "BEEF-vdW": -3.24}, {"member": "R–SH → RS* + H*", "rev-vdW-DF2": -2.76, "r²SCAN+rVV10": -2.94, "optB88-vdW": -3.21, "BEEF-vdW": -2.34}], "agreement": {"margin": 0.1, "all methods": {"on_each_member's_sign": {"agree": 3, "disagree": 0}, "on_each_pair's_order": {"agree": 3, "disagree": 0}}, "r²SCAN+rVV10 against rev-vdW-DF2": {"on_each_member's_sign": {"agree": 3, "disagree": 0}, "on_each_pair's_order": {"agree": 3, "disagree": 0}, "mean_difference": -0.24, "mean_absolute_difference_as_percent_of_the_mean_size": 7.6, "mean_absolute_difference_in_changes_between_members_as_percent_of_their_mean_size": 9.7}, "optB88-vdW against rev-vdW-DF2": {"on_each_member's_sign": {"agree": 3, "disagree": 0}, "on_each_pair's_order": {"agree": 3, "disagree": 0}, "mean_difference": -0.51, "mean_absolute_difference_as_percent_of_the_mean_size": 16.2, "mean_absolute_difference_in_changes_between_members_as_percent_of_their_mean_size": 9.7}, "BEEF-vdW against rev-vdW-DF2": {"on_each_member's_sign": {"agree": 3, "disagree": 0}, "on_each_pair's_order": {"agree": 3, "disagree": 0}, "mean_difference": 0.473, "mean_absolute_difference_as_percent_of_the_mean_size": 15.0, "mean_absolute_difference_in_changes_between_members_as_percent_of_their_mean_size": 12.6}}}, {"quantity": "the change of work function, in eV", "methods_and_checks": ["Plane-wave PAW DFT in VASP 6.6.1, at 0 K with no vibrations. rev-vdW-DF2 relaxed the structures, and r²SCAN+rVV10, optB88-vdW and BEEF-vdW are single points on those. These calculations missed our marks against measured monolayers, as their changes of work function are off by 69 to 87%, mostly too negative, and their energies are unchecked. A second, harder search of 55 random layers found a packing over 0.1 eV lower for 3 of them, by up to 0.3 eV (16%). It moved their changes of work function, which depend strongly on the packing, by about 0.14 eV (12%) on average, and by up to 1.6 eV."], "members": [{"member": "R–COOH → RCOO* + H*", "rev-vdW-DF2": -1.26, "r²SCAN+rVV10": -1.21, "optB88-vdW": -1.25, "BEEF-vdW": -1.12}, {"member": "R–PO(OH)₂ → RPO₃H* + H*", "note": "A proton has passed between the cell's heads, which hold 0 and 2 acidic H, so the equation gives only their average form.", "rev-vdW-DF2": 0.77, "r²SCAN+rVV10": 0.88, "optB88-vdW": 0.78, "BEEF-vdW": 0.91}, {"member": "R–SH → RS* + H*", "rev-vdW-DF2": -0.95, "r²SCAN+rVV10": -0.87, "optB88-vdW": -0.94, "BEEF-vdW": -0.81}], "agreement": {"margin": 0.3, "all methods": {"on_each_member's_sign": {"agree": 3, "disagree": 0}, "on_each_pair's_order": {"agree": 3, "disagree": 0}}, "r²SCAN+rVV10 against rev-vdW-DF2": {"on_each_member's_sign": {"agree": 3, "disagree": 0}, "on_each_pair's_order": {"agree": 3, "disagree": 0}, "mean_difference": 0.08, "mean_absolute_difference_as_percent_of_the_mean_size": 8.1, "mean_absolute_difference_in_changes_between_members_as_percent_of_their_mean_size": 3.0}, "optB88-vdW against rev-vdW-DF2": {"on_each_member's_sign": {"agree": 3, "disagree": 0}, "on_each_pair's_order": {"agree": 3, "disagree": 0}, "mean_difference": 0.01, "mean_absolute_difference_as_percent_of_the_mean_size": 1.0, "mean_absolute_difference_in_changes_between_members_as_percent_of_their_mean_size": 0.0}, "BEEF-vdW against rev-vdW-DF2": {"on_each_member's_sign": {"agree": 3, "disagree": 0}, "on_each_pair's_order": {"agree": 3, "disagree": 0}, "mean_difference": 0.14, "mean_absolute_difference_as_percent_of_the_mean_size": 14.1, "mean_absolute_difference_in_changes_between_members_as_percent_of_their_mean_size": 0.0}}}]}